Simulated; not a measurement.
{"formula": "NiPt3Al2", "space_group": "Cmmm", "property": "plasma frequency and Fermi velocity", "method": {"name": "r²SCAN", "program": "The DFT code and BoltzTraP2 26.3.1", "known_error": "In our tests on 28 metals, its plasma frequencies missed the measured ones by 13% in the median and were mostly too high, most of all in the magnets Fe and FeSn, at 1.7 and 2.6 times the measured."}, "notes": ["BoltzTraP2 interpolated the bands from 399 irreducible k-points. The sums over the Fermi surface are at 300 K, without spin–orbit coupling. The plasma frequency is Drude's, unscreened. All electrons are taken to have one mean free path λ, which isn't calculated. Correlations that make electrons heavier are left out."], "values": {"plasma_frequency_eV": 4.28, "rms_fermi_velocity_1e5_m_per_s": 5.04, "resistivity_times_mean_free_path_1e-16_ohm_m2": 14.5, "lowest_plasma_frequency_eV": 3.28, "highest_plasma_frequency_eV": 5.38, "resistivity_times_mean_free_path_along_best_axis_1e-16_ohm_m2": 10.2, "resistivity_times_mean_free_path_along_worst_axis_1e-16_ohm_m2": 22.4}, "structure": {"cell": {"a": 3.903, "b": 11.834, "c": 3.57}, "sites": [["Ni", "2a", 0, 0, 0], ["Pt", "2c", 0.5, 0, 0.5], ["Pt", "4j", 0, 0.1674, 0.5], ["Al", "4i", 0, 0.3419, 0]], "relaxed_in": "r²SCAN", "starting_structure": "a guess, made by putting other elements into another crystal's structure, and relaxing or resizing it with learned potentials"}, "ground_state": {"method": "r²SCAN", "program": "dft", "energy_above_hull_meV_per_atom": 2, "magnetic_order": "none"}, "notes_on_the_results": {"notes": ["The plasma frequency is 5.38 eV along c, 3.90 along a and 3.28 along b, with a root mean square of 4.28. On their own k-mesh, these sums have 0.38 states per eV and atom at the Fermi level.", "The resistivity times λ is 10.2 × 10⁻¹⁶ Ω m² along c, 15.7 along a and 22.4 along b, with a harmonic mean of 14.5."]}, "run_times": {"this_property": ["r²SCAN single point with band energies, 2 runs (6 atoms, 576 k-points): 14 s (bands at 156 k-points) and 22 s (bands at 320 k-points) on 4 vCPUs (AMD EPYC).", "r²SCAN single point with band energies (6 atoms, 576 k-points, bands at 399 k-points): 9 s on 16 vCPUs (AMD EPYC).", "BoltzTraP2, band interpolation and Boltzmann transport, 2 runs (6 atoms, 4 bands): 6 s (156 irreducible k-points) and 6 s (399 irreducible k-points) on 4 vCPUs (AMD EPYC).", "Together these used 5.6 vCPU-minutes."]}}